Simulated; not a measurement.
{"series": "The cleavage of diamond-cubic crystals on (1 0 0), with Sb on their sites, 1 in 4 cells", "what_changes": "the crystal", "about": "These values are gathered from the members' own records, and the series may have further members that aren't given here. A pair of members is compared in the methods that have both. The methods disagree on it if two put it in opposite orders, each by more than any stated margin, and it's otherwise too close to tell if one is within that margin. Signs are counted likewise. A percentage is null where the mean size is within the margin. Agreement between methods doesn't show that they're right.", "quantities": [{"quantity": "the change in the relaxed work of separation, in eV for each guest", "methods_and_checks": ["The work of separation is the energy to part the crystal at a cut, per unit area, and so is the sum of the two new faces' energies. The rigid one moves the two sides apart with no atom relaxed, and the traction is its slope with the opening. The relaxed work's change for each guest is the guest's energy on the new face less that in the crystal, which is the segregation energy in Rice and Wang's theory of embrittlement. A negative one weakens the crystal. The number of guests is fixed, as in a fast fracture, and every cell is neutral. r²SCAN relaxed a member in VASP 6.6.1 (a patched build), and any other functional is a single point on its structures, strained to its own lattice but for HSE06 and r²SCAN+rVV10. Values of this sort haven't been checked against measurements."], "members": [{"member": "Si", "note": "From either of two starts, a single point for PBEsol's value kept under half the moments of the state that it repeats, so it may be another magnetic state's.", "r2SCAN": -2.08, "PBEsol": -1.56, "r2SCAN+rVV10": -2.03, "HSE06": -2.1}, {"member": "Ge", "note": "From either of two starts, a single point for PBEsol's value kept under half the moments of the state that it repeats, so it may be another magnetic state's. HSE06 gave no result with the guests. One of its runs didn't converge, or ran out of time, from either of two starts. Even in the plane's own cell, the clean faces are a reconstruction that the search found, and which may need heat to form. Relaxed as they were cut, their work without spin is 0.26 J/m², or 12%, higher.", "r2SCAN": -1.54, "PBEsol": -1.12, "r2SCAN+rVV10": -1.55}], "agreement": {"margin": 0.03, "all methods": {"on_each_member's_sign": {"agree": 2, "disagree": 0}, "on_each_pair's_order": {"agree": 1, "disagree": 0}}, "PBEsol against r2SCAN": {"on_each_member's_sign": {"agree": 2, "disagree": 0}, "on_each_pair's_order": {"agree": 1, "disagree": 0}, "mean_difference": 0.47, "mean_absolute_difference_as_percent_of_the_mean_size": 26.0, "mean_absolute_difference_in_changes_between_members_as_percent_of_their_mean_size": 18.5}, "r2SCAN+rVV10 against r2SCAN": {"on_each_member's_sign": {"agree": 2, "disagree": 0}, "on_each_pair's_order": {"agree": 1, "disagree": 0}, "mean_difference": 0.02, "mean_absolute_difference_as_percent_of_the_mean_size": 1.7, "mean_absolute_difference_in_changes_between_members_as_percent_of_their_mean_size": 11.1}}}, {"quantity": "the change in the peak of the rigid traction, in per cent", "methods_and_checks": ["The work of separation is the energy to part the crystal at a cut, per unit area, and so is the sum of the two new faces' energies. The rigid one moves the two sides apart with no atom relaxed, and the traction is its slope with the opening. The relaxed work's change for each guest is the guest's energy on the new face less that in the crystal, which is the segregation energy in Rice and Wang's theory of embrittlement. A negative one weakens the crystal. The number of guests is fixed, as in a fast fracture, and every cell is neutral. r²SCAN relaxed a member in VASP 6.6.1 (a patched build), and any other functional is a single point on its structures, strained to its own lattice but for HSE06 and r²SCAN+rVV10. Values of this sort haven't been checked against measurements."], "members": [{"member": "Si", "note": "From either of two starts, a single point for PBEsol's value kept under half the moments of the state that it repeats, so it may be another magnetic state's.", "r2SCAN": -6.6, "PBEsol": -8.2, "r2SCAN+rVV10": -6.2}, {"member": "Ge", "note": "From either of two starts, a single point for PBEsol's value kept under half the moments of the state that it repeats, so it may be another magnetic state's. HSE06 gave no result with the guests. One of its runs didn't converge, or ran out of time, from either of two starts. Even in the plane's own cell, the clean faces are a reconstruction that the search found, and which may need heat to form. Relaxed as they were cut, their work without spin is 0.26 J/m², or 12%, higher.", "r2SCAN": -6.0, "PBEsol": -5.0, "r2SCAN+rVV10": -4.6}], "agreement": {"margin": 1.0, "all methods": {"on_each_member's_sign": {"agree": 2, "disagree": 0}, "on_each_pair's_order": {"agree": 0, "disagree": 0, "too_close_to_tell": 1}}, "PBEsol against r2SCAN": {"on_each_member's_sign": {"agree": 2, "disagree": 0}, "on_each_pair's_order": {"agree": 0, "disagree": 0, "too_close_to_tell": 1}, "mean_difference": -0.3, "mean_absolute_difference_as_percent_of_the_mean_size": 20.6, "mean_absolute_difference_in_changes_between_members_as_percent_of_their_mean_size": null}, "r2SCAN+rVV10 against r2SCAN": {"on_each_member's_sign": {"agree": 2, "disagree": 0}, "on_each_pair's_order": {"agree": 0, "disagree": 0, "too_close_to_tell": 1}, "mean_difference": 0.9, "mean_absolute_difference_as_percent_of_the_mean_size": 14.3, "mean_absolute_difference_in_changes_between_members_as_percent_of_their_mean_size": null}}}]}